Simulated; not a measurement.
{"material": "P-4m2 InGaAs₂(100) [zincblende (110)] on F-43m BeS(110)", "family": "junctions of semiconductors and insulators", "design": {"substrate": "BeS", "film": "InGaAs2", "fit": 1}, "method": "One abrupt interface between two stoichiometric slabs in vacuum, at 0 K, with the film strained to the substrate. Indices are on the axes of each space group's standard setting. Each crystal was relaxed beforehand in r²SCAN+rVV10 in VASP. The learned potential PET-MAD ranked its faces and endings, and with D3 chose the arrangement, and but for magnetic metals and some other magnets set the film's thinning and inner displacements and each slab's far face, which DFT holds as they are. r²SCAN+rVV10 in our DFT code (PAW, 480 eV, dipole correction) relaxed up to 6 Å on each side of the interface, and the same atoms of each slab alone, for up to three pairs of endings. The values are those of the pair with the highest work of separation less the cost of its two cuts, which is the potential's less what the bare slabs gain in DFT. Band edges are those of the unstrained bulk crystals in HSE06, plus any spin–orbit shift from r²SCAN in VASP, lined up by the atoms' potentials in each slab's middle, and followed to the interface along any field there.", "check_against_measurements": {"summary": "The valence offsets were compared with published measurements on 103 pairs, whatever face was measured, and the conduction offsets on 40, many of them derived from measured gaps. They were 0.91 and 0.93 eV off (root mean square). Half of the valence offsets were within 0.38 eV, but 19 missed by over 1 eV, and the worst by 3.9 eV. Sorted afterwards, those with a face that is said to be made neutral by a partly filled plane, or with a warning of a field, did no better than predicting no change, and those with a gap of over 6 eV were about 1.2 eV off. The work and the dipole are unchecked. About a fifth of the library was added after this comparison: most of its magnets, ordered alloys and semimetals, every crystal of over 24 atoms, and those with Pr, Nd or a noble gas.", "properties": {"valence offset": {"bar": "missed, with a mean error in a change of 0.92 eV, against a bar of 0.35 and 1.76 for predicting no change", "least_change_taken_as_resolved": "0.95 eV"}, "conduction offset": {"bar": "missed, with a mean error in a change of 0.70 eV, against a bar of 0.35 and 1.42 for predicting no change", "least_change_taken_as_resolved": "0.95 eV"}}}, "known_limit": "Our DFT code often warns that a k-mesh, which is shifted off Γ, lacks the crystal's symmetry. For 107 bulk crystals with that warning, the HSE06 gaps were within 0.1 eV of VASP's. Its effect on the slabs is untested.", "warnings": ["Under this face, InGaAs₂'s ordered cell has planes with unlike shares of In and Ga, where a random alloy's are alike. So its bare levels and the values belong to this ordering and ending, and needn't be the alloy's.", "InGaAs₂ is a small ordered cell, which stands for a crystal whose mixed atoms are usually disordered. Its gap and band edges may differ from a random one's by a few tenths of an eV.", "Nothing tests how far the two crystals would react in time, or whether this interface could be grown. Other faces, endings or oxygen contents can give very different values."], "substrate": {"formula": "BeS", "space_group": "F-43m", "lattice_lengths_A": [4.865, 4.865, 4.865], "face": "(110)", "cells_in_the_ending": 1, "outer_planes_before_relaxing": "BeS, BeS at 1.7 Å", "on_the_relaxed_bare_face": "each element's outermost atom lies at a depth of 0.0 Å for S and 0.5 Å for Be", "hse06_gap_eV": 4.08, "r2scan_rvv10_gap_without_spin_orbit_coupling_eV": 3.53, "spin_orbit_coupling_included": false, "bare_ionisation_energy_eV": 7.18, "bare_electron_affinity_eV": 3.1}, "film": {"formula": "InGaAs2", "space_group": "P-4m2", "lattice_lengths_A": [4.129, 4.129, 5.929], "face": "(100)", "cells_in_the_ending": 1, "outer_planes_before_relaxing": "InAs, GaAs at 2.1 Å", "on_the_relaxed_bare_face": "each element's outermost atom lies at a depth of 0.0 Å for As, 0.6 Å for In and 2.2 Å for Ga", "note": "The lattice lengths are the unstrained crystal's, and the bare levels the strained film's.", "hse06_gap_eV": 0.56, "r2scan_rvv10_gap_without_spin_orbit_coupling_eV": 0.33, "spin_orbit_coupling_included": true, "bare_ionisation_energy_eV": 4.98, "bare_electron_affinity_eV": 4.42}, "fit": "2 cells of InGaAs₂(100) on 3 of BeS(110), with [001] along [1-1-2], in 50.2 Å² and 114 atoms; the film is strained by +2.0% and +0.5% in the plane and −0.5% along its normal", "values": {"valence_offset_eV": 1.71, "conduction_offset_eV": -1.81, "work_of_separation_J_per_m2": 0.27, "shortest_distance_across_A": 2.42, "interface_dipole_eV": -0.49, "alignment": "straddling (type I), with the lower conduction edge in InGaAs₂ and the higher valence edge in InGaAs₂"}, "standard_errors": {}, "definitions": {"valence_offset_eV": "The film's valence edge less the substrate's.", "conduction_offset_eV": "The film's conduction edge less the substrate's.", "work_of_separation_J_per_m2": "The energy to part the interface into two relaxed slabs, with the film still strained.", "shortest_distance_across_A": "The shortest distance between an atom of the substrate and one of the film.", "interface_dipole_eV": "How far joining raises the film's levels against the substrate's, from where a common vacuum level puts them."}, "search": ["the learned potential PET-MAD, with D3's dispersion, relaxed 32 placings of 2 pairs of endings, and has a work of separation of 0.26 J/m² for this one", "BeS ends, before relaxing and in one cell of its face, in BeS, BeS at 1.7 Å", "InGaAs₂ ends, before relaxing and in one cell of its face, in InAs, GaAs at 2.1 Å", "InGaAs₂'s indices are on its ordered cell's axes, and its (100) is the (110) face of its parent zincblende"], "other_endings": ["in the same DFT with InGaAs₂ ending in GaAs, InAs at 2.1 Å, which ranks 0.07 J/m² behind: valence offset +1.53 eV, conduction offset −1.99 eV, dipole −0.43 eV and work of separation 0.20 J/m², with a bare ionisation energy of 5.21 eV for InGaAs₂ and As–Be nearest across (its joined cell's furthest atom, of Ga, moved 0.64 Å)"], "bonding": "shortest distance across 2.42 Å (As–Be, the film's atom first); contacts within 1.17 times their covalent radii and 0.7 Å of both atoms' shortest: As–Be 2.0 per nm² at 2.42 Å", "structure": {"cell_A": [[3.44, 4.865, 0.0], [-6.88, 4.865, 0.0], [0.0, 0.0, 56.0]], "symbols": "Be S Be S Be S Be S Be S Be S Be S Be S Be S Be S Be S Be S Be S Be S Be S Be S Be S Be S Be S Be S Be S Be S Be S Be S Be S Be S Be S Be S Be S Be S Be S Be S Be S Ga As In As Ga As In As Ga As In As Ga As In As Ga As In As Ga As In As Ga As In As Ga As In As Ga As In As Ga As In As Ga As In As Ga As In As", "substrate_atoms": 66, "positions_from_the_learned_potential_A": [[-3.44, 4.53, 7.15], [-1.72, 8.45, 6.66], [-1.72, 7.3, 8.41], [-3.44, 6.08, 8.47], [-3.44, 4.86, 10.2], [-1.72, 8.51, 10.17], [-1.72, 7.3, 11.89], [-3.44, 6.08, 11.89], [-3.44, 4.86, 13.61], [-1.72, 8.51, 13.61], [-1.72, 7.3, 15.33], [-3.44, 6.08, 15.33], [-3.44, 4.86, 17.05], [-5.16, 3.65, 17.05], [-1.72, 7.3, 18.77], [-3.44, 6.08, 18.77], [-3.45, 4.87, 20.5], [-1.73, 8.5, 20.5], [-1.76, 7.29, 22.25], [-3.46, 6.04, 22.29], [-3.49, 4.67, 23.95], [-1.77, 8.4, 24.01], [-3.44, 9.39, 7.15], [1.72, 3.59, 6.66], [-5.16, 7.3, 8.41], [0.0, 1.22, 8.47], [-3.44, 9.73, 10.2], [1.72, 3.64, 10.17], [-5.16, 7.3, 11.89], [0.0, 1.22, 11.89], [-6.88, 4.86, 13.61], [1.72, 3.65, 13.61], [-5.16, 7.3, 15.33], [0.0, 1.22, 15.33], [-6.88, 4.86, 17.05], [1.72, 3.65, 17.05], [-5.16, 7.3, 18.77], [0.0, 1.22, 18.77], [-6.86, 4.87, 20.45], [1.73, 3.65, 20.5], [-5.11, 7.28, 22.22], [0.02, 1.26, 22.17], [-3.37, 9.46, 23.48], [1.76, 3.7, 23.95], [-0.0, 4.53, 7.15], [-1.72, 3.59, 6.66], [-1.72, 2.43, 8.41], [0.0, 6.08, 8.47], [0.0, 4.86, 10.2], [-1.72, 3.64, 10.17], [-1.72, 2.43, 11.89], [0.0, 6.08, 11.89], [0.0, 4.86, 13.61], [-1.72, 3.65, 13.61], [-1.72, 2.43, 15.33], [0.0, 6.08, 15.33], [0.0, 4.86, 17.05], [-1.72, 3.65, 17.05], [-1.72, 2.43, 18.77], [0.0, 6.08, 18.77], [-0.0, 4.86, 20.45], [-1.72, 3.66, 20.46], [-1.73, 2.45, 22.17], [-0.01, 6.1, 22.16], [-0.03, 4.55, 23.44], [-1.73, 3.59, 23.86], [-4.48, 3.88, 48.59], [0.05, 6.64, 49.34], [-0.8, 5.43, 47.12], [-3.44, 5.35, 46.95], [-4.26, 4.19, 44.91], [0.11, 6.72, 44.97], [-0.82, 5.42, 42.89], [-3.45, 5.34, 42.89], [-4.26, 4.21, 40.83], [0.12, 6.76, 40.83], [-0.82, 5.42, 38.78], [-3.45, 5.34, 38.78], [-4.26, 4.21, 36.72], [0.12, 6.76, 36.72], [-0.82, 5.42, 34.67], [-3.45, 5.34, 34.67], [-4.26, 4.21, 32.62], [0.12, 6.76, 32.62], [-0.87, 5.45, 30.58], [-3.5, 5.31, 30.49], [-4.27, 4.24, 28.31], [0.15, 6.79, 28.54], [-0.95, 5.08, 26.96], [-3.41, 5.4, 26.25], [-1.04, 1.45, 48.59], [-3.39, 9.07, 49.34], [-4.24, 7.87, 47.12], [0.0, 2.92, 46.95], [-0.82, 1.76, 44.91], [-3.33, 9.15, 44.97], [-4.26, 7.85, 42.89], [-0.01, 2.91, 42.89], [-0.82, 1.78, 40.83], [-3.32, 9.19, 40.83], [-4.26, 7.85, 38.78], [-0.01, 2.91, 38.78], [-0.82, 1.78, 36.72], [-3.32, 9.19, 36.72], [-4.26, 7.85, 34.67], [-0.01, 2.91, 34.67], [-0.82, 1.78, 32.62], [-3.32, 9.19, 32.62], [-4.21, 7.85, 30.54], [0.02, 2.95, 30.65], [-0.77, 1.78, 28.66], [-3.32, 9.19, 28.44], [-4.53, 7.71, 26.65], [-0.21, 2.64, 26.51]], "relaxed_positions_A": [[-3.44, 4.53, 7.15], [-1.72, 8.45, 6.66], [-1.72, 7.3, 8.41], [-3.44, 6.08, 8.47], [-3.44, 4.86, 10.2], [-1.72, 8.51, 10.17], [-1.72, 7.3, 11.89], [-3.44, 6.08, 11.89], [-3.44, 4.86, 13.61], [-1.72, 8.51, 13.61], [-1.72, 7.3, 15.33], [-3.44, 6.08, 15.33], [-3.44, 4.86, 17.05], [-5.16, 3.65, 17.05], [-1.72, 7.3, 18.77], [-3.44, 6.08, 18.77], [-3.45, 4.87, 20.52], [-1.73, 8.5, 20.5], [-1.77, 7.29, 22.26], [-3.46, 6.04, 22.28], [-3.49, 4.68, 23.98], [-1.77, 8.41, 24.01], [-3.44, 9.39, 7.15], [1.72, 3.59, 6.66], [-5.16, 7.3, 8.41], [0.0, 1.22, 8.47], [-3.44, 9.73, 10.2], [1.72, 3.64, 10.17], [-5.16, 7.3, 11.89], [0.0, 1.22, 11.89], [-6.88, 4.86, 13.61], [1.72, 3.65, 13.61], [-5.16, 7.3, 15.33], [0.0, 1.22, 15.33], [-6.88, 4.86, 17.05], [1.72, 3.65, 17.05], [-5.16, 7.3, 18.77], [0.0, 1.22, 18.77], [-6.86, 4.86, 20.46], [1.73, 3.65, 20.49], [-5.11, 7.29, 22.23], [0.02, 1.25, 22.17], [-3.38, 9.47, 23.51], [1.76, 3.69, 23.95], [-0.0, 4.53, 7.15], [-1.72, 3.59, 6.66], [-1.72, 2.43, 8.41], [0.0, 6.08, 8.47], [0.0, 4.86, 10.2], [-1.72, 3.64, 10.17], [-1.72, 2.43, 11.89], [0.0, 6.08, 11.89], [0.0, 4.86, 13.61], [-1.72, 3.65, 13.61], [-1.72, 2.43, 15.33], [0.0, 6.08, 15.33], [0.0, 4.86, 17.05], [-1.72, 3.65, 17.05], [-1.72, 2.43, 18.77], [0.0, 6.08, 18.77], [-0.01, 4.86, 20.46], [-1.73, 3.65, 20.46], [-1.73, 2.44, 22.18], [-0.01, 6.1, 22.17], [-0.03, 4.55, 23.46], [-1.74, 3.6, 23.87], [-4.48, 3.88, 48.61], [0.05, 6.64, 49.36], [-0.8, 5.43, 47.14], [-3.44, 5.35, 46.97], [-4.26, 4.19, 44.93], [0.11, 6.72, 44.99], [-0.81, 5.41, 42.91], [-3.45, 5.34, 42.91], [-4.26, 4.21, 40.85], [0.12, 6.75, 40.85], [-0.81, 5.41, 38.8], [-3.45, 5.34, 38.8], [-4.26, 4.21, 36.74], [0.12, 6.75, 36.75], [-0.81, 5.41, 34.69], [-3.45, 5.34, 34.69], [-4.26, 4.21, 32.64], [0.12, 6.75, 32.64], [-0.87, 5.45, 30.59], [-3.49, 5.3, 30.52], [-4.26, 4.23, 28.35], [0.16, 6.79, 28.54], [-0.92, 5.07, 26.96], [-3.41, 5.4, 26.29], [-1.04, 1.45, 48.61], [-3.39, 9.07, 49.36], [-4.24, 7.86, 47.14], [0.0, 2.92, 46.97], [-0.82, 1.75, 44.93], [-3.33, 9.15, 44.99], [-4.25, 7.85, 42.91], [-0.01, 2.9, 42.91], [-0.82, 1.78, 40.85], [-3.32, 9.18, 40.85], [-4.25, 7.85, 38.8], [-0.01, 2.9, 38.8], [-0.82, 1.78, 36.74], [-3.32, 9.18, 36.75], [-4.25, 7.85, 34.69], [-0.01, 2.9, 34.69], [-0.82, 1.78, 32.64], [-3.32, 9.18, 32.64], [-4.21, 7.83, 30.57], [0.02, 2.96, 30.67], [-0.77, 1.79, 28.69], [-3.31, 9.2, 28.48], [-4.52, 7.7, 26.72], [-0.19, 2.63, 26.53]], "largest_force_eV_per_A": 0.053}, "run_times": ["structure search with the learned potential PET-MAD and D3 (114 atoms): 244 s on 16 vCPUs (AMD EPYC).", "r²SCAN+rVV10 potentials and edges of a bulk crystal in our DFT code, 2 runs (2 to 4 atoms): 4 to 6 s each on 16 vCPUs (AMD EPYC).", "HSE06 band edges of a bulk crystal in our DFT code, 2 runs (2 to 4 atoms): 6 to 7 s each on 16 vCPUs (AMD EPYC).", "r²SCAN+rVV10 relaxation of a slab in our DFT code, 5 runs (48 to 114 atoms): 42 to 136 s each on 16 vCPUs (AMD EPYC, Intel Xeon).", "r²SCAN+rVV10 single point of a slab in our DFT code, 5 runs (48 to 114 atoms): 31 to 229 s each on 16 vCPUs (AMD EPYC, Intel Xeon)."]}